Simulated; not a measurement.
{"formula": "Li2SiAs2", "space_group": "Ibam", "property": "orbital make-up of the electronic states", "method": {"name": "r²SCAN, with Löwdin's projections of the states", "program": "our DFT code", "known_error": "In our tests on 61 crystals, our DFT code and VASP agreed within 0.05 eV on a centre and 1 point on a share nine times in ten, but another choice of orbitals often changes a share by 10 to 60% of itself, and typically moves a centre by 0.1 eV, or by 0.3 for an early metal's d and 0.7 for a metal's p."}, "notes": ["Our DFT code projects the states on free atoms' orbitals, made orthogonal by Löwdin's method, and our own script averages over energy, so counts and shares are approximate.", "A shell's centre is the mean energy of the middle 80% of its filled states, over all its element's atoms, and its marks are the means around their 10% and 90% points. Its count includes its share of the bonds, so a formally empty shell has one too.", "Energies are from the valence-band top, and states are counted down to −17 eV. A shell may have gaps between its marks, so its centre is a mean and needn't be a level. Weight in a distant band can pull a mark far out, and the centre too.", "The shares of the highest filled and the lowest empty state are means over any states that are degenerate with them. Those within 0.3 eV can differ, since a flatter band nearby can outweigh that state."], "caution": "Some of these results are doubtful; see the notes after them.", "structure": {"cell": {"a": 6.526, "b": 9.863, "c": 6.225}, "sites": [["Li", "8j", 0.1155, 0.3703, 0], ["Si", "4a", 0, 0, 0.25], ["As", "8j", 0.2094, 0.1165, 0]], "relaxed_in": "r²SCAN", "starting_structure": "a guess, made by putting other elements into another crystal's structure, and relaxing or resizing it with learned potentials"}, "values": {"filled_shells": {"Si 3p": {"electrons_per_atom": 2.5, "centre_eV": null, "lower_mark_eV": null, "upper_mark_eV": -1.4}, "As 4s": {"electrons_per_atom": 1.6, "centre_eV": -9.98, "lower_mark_eV": -12.4, "upper_mark_eV": -4.7}, "As 4p": {"electrons_per_atom": 4.1, "centre_eV": -2.09, "lower_mark_eV": -5.3, "upper_mark_eV": -0.4}}, "shares_within_0.3_eV_of_the_valence_band_top_percent": {"As 4p": 93, "Si 3p": 1, "the rest": 5}, "shares_within_0.3_eV_of_the_conduction_band_bottom_percent": {"As 4p": 47, "Si 3p": 2, "As 4s": 1, "the rest": 50}, "shares_of_the_highest_filled_state_percent": {"As 4p": 95, "the rest": 5}, "shares_of_the_lowest_empty_state_percent": {"As 4p": 50, "the rest": 50}}, "ground_state": {"method": "r²SCAN", "program": "our DFT code", "energy_above_hull_meV_per_atom": 48, "magnetic_order": "none"}, "notes_on_the_results": {"notes": ["Part of Si 3p lies far down, among the s bands, which pull its lower mark down to −10.9 eV, and can pull its centre too, which comes out at −4.72 eV, so neither is given as a value.", "The rest of the states lies in shells that aren't named, such as most elements' outer s, or in no orbital, as between the atoms. At the conduction-band bottom it is so large that the named shells are a poor description. Most metals' empty p shells aren't projected on, so their neighbours' counts and shares take in part of that weight.", "The remaining notes are on the crystal's structure and ground state.", "The crystal lies 48 meV per atom above another structure of this formula, one from our own calculations in space group P2_12_12_1.", "At its size, the gap in r²SCAN is typically 20 to 40% too narrow, by our tests, and can be under half the real one."]}, "run_times": {"this_property": ["Our DFT code, r²SCAN single point with density of states (10 atoms, 6×6×6 k-mesh, 11×11×11 k-mesh for the density of states): 27 s on 16 vCPUs (Intel Xeon)."]}}